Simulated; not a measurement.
{"material": "Pm-3m Ca₃BiN(100) on P4₂/mnm Bi₂MgO₆(100)", "family": "junctions of semiconductors and insulators", "design": {"substrate": "Bi2MgO6", "film": "Ca3BiN", "fit": 1}, "method": "One abrupt interface between two stoichiometric slabs in vacuum, at 0 K, with the film strained to the substrate. Indices are on the axes of each space group's standard setting. Each crystal was relaxed beforehand in r²SCAN+rVV10 in VASP. The learned potential PET-MAD ranked its faces and endings, and with D3 chose the arrangement, and but for magnetic metals and some other magnets set the film's thinning and inner displacements and each slab's far face, which DFT holds as they are. r²SCAN+rVV10 in our DFT code (PAW, 480 eV, dipole correction) relaxed up to 6 Å on each side of the interface, and the same atoms of each slab alone, for up to three pairs of endings. The values are those of the pair with the highest work of separation less the cost of its two cuts, which is the potential's less what the bare slabs gain in DFT. Band edges are those of the unstrained bulk crystals in HSE06, plus any spin–orbit shift, lined up by the atoms' potentials in each slab's middle, and followed to the interface along any field there. The spin–orbit shifts of Bi₂MgO₆ and Ca₃BiN are HSE06's own, on that build. They're how far the whole zone's edges move, against the mean potential, when the coupling is turned on.", "check_against_measurements": {"summary": "The valence offsets were compared with published measurements on 103 pairs, whatever face was measured, and the conduction offsets on 40, many of them derived from measured gaps. They were 0.91 and 0.93 eV off (root mean square). Half of the valence offsets were within 0.38 eV, but 19 missed by over 1 eV, and the worst by 3.9 eV. Sorted afterwards, those with a face that is said to be made neutral by a partly filled plane, or with a warning of a field, did no better than predicting no change, and those with a gap of over 6 eV were about 1.2 eV off. The work and the dipole are unchecked. About a fifth of the library was added after this comparison: most of its magnets, ordered alloys and semimetals, every crystal of over 24 atoms, and those with Pr, Nd or a noble gas.", "properties": {"valence offset": {"bar": "missed, with a mean error in a change of 0.92 eV, against a bar of 0.35 and 1.76 for predicting no change", "least_change_taken_as_resolved": "0.95 eV"}, "conduction offset": {"bar": "missed, with a mean error in a change of 0.70 eV, against a bar of 0.35 and 1.42 for predicting no change", "least_change_taken_as_resolved": "0.95 eV"}}}, "warnings": ["Nothing tests how far the two crystals would react in time, or whether this interface could be grown. Other faces, endings or oxygen contents can give very different values."], "caution": "Some of these results are doubtful; see the notes after them.", "substrate": {"formula": "Bi2MgO6", "space_group": "P4_2/mnm", "lattice_lengths_A": [4.826, 4.826, 9.764], "face": "(100)", "cells_in_the_ending": 1, "outer_planes_before_relaxing": "O₃, Bi₂Mg at 1.0 Å, O₃ at 1.9 Å, O₃ at 2.4 Å", "on_the_relaxed_bare_face": "each element's outermost atom lies at a depth of 0.0 Å for O, 1.1 Å for Mg and 1.1 Å for Bi", "hse06_gap_eV": 1.1, "r2scan_rvv10_gap_without_spin_orbit_coupling_eV": 0.1, "spin_orbit_coupling_included": true, "bare_ionisation_energy_eV": 8.97, "bare_electron_affinity_eV": 7.87}, "film": {"formula": "Ca3BiN", "space_group": "Pm-3m", "lattice_lengths_A": [4.877, 4.877, 4.877], "face": "(100)", "cells_in_the_ending": 2, "outer_planes_before_relaxing": "Ca₂N, Ca₂Bi₂ at 2.4 Å", "on_the_relaxed_bare_face": "each element's outermost atom lies at a depth of 0.0 Å for Ca, 0.1 Å for N and 2.3 Å for Bi", "note": "The lattice lengths are the unstrained crystal's, and the bare levels the strained film's.", "hse06_gap_eV": 0.6, "r2scan_rvv10_gap_without_spin_orbit_coupling_eV": 0.7, "spin_orbit_coupling_included": true, "bare_ionisation_energy_eV": 2.02, "bare_electron_affinity_eV": 1.42}, "fit": "2 cells of Ca₃BiN(100) on 1 of Bi₂MgO₆(100), with [001] along [010], in 47.1 Å² and 140 atoms; the film is strained by +0.1% and −1.0% in the plane and +0.4% along its normal", "values": {"valence_offset_eV": null, "conduction_offset_eV": null, "work_of_separation_J_per_m2": null, "shortest_distance_across_A": null, "interface_dipole_eV": null, "alignment": null}, "standard_errors": {"valence_offset_eV": null, "conduction_offset_eV": null, "interface_dipole_eV": null}, "definitions": {"valence_offset_eV": "The film's valence edge less the substrate's.", "conduction_offset_eV": "The film's conduction edge less the substrate's.", "work_of_separation_J_per_m2": "The energy to part the interface into two relaxed slabs, with the film still strained.", "shortest_distance_across_A": "The shortest distance between an atom of the substrate and one of the film.", "interface_dipole_eV": "How far joining raises the film's levels against the substrate's, from where a common vacuum level puts them.", "standard_errors": "Rough allowances for tied endings, a field in a slab, charge in r²SCAN's bands or a semimetal's gap on the k-mesh. They aren't statistical, and leave out the method's own error."}, "search": ["Bi₂MgO₆ ends, before relaxing and in one cell of its face, in O₃, Bi₂Mg at 1.0 Å, O₃ at 1.9 Å, O₃ at 2.4 Å", "Ca₃BiN(100) is made neutral by a partly filled outer plane, and ends, before relaxing and in 2 cells of its face, in Ca₂N, Ca₂Bi₂ at 2.4 Å"], "other_endings": null, "bonding": null, "structure": {"cell_A": [[4.826, 0.0, 0.0], [0.0, 9.764, 0.0], [0.0, 0.0, 64.0]], "symbols": "O O O Bi Bi Mg O O O O O O Bi Bi Mg O O O O O O Bi Bi Mg O O O O O O Bi Bi Mg O O O O O O Bi Bi Mg O O O O O O Bi Bi Mg O O O O O O Bi Bi Mg O O O O O O Bi Bi Mg O O O O O O Bi Bi Mg O O O O O O Bi Bi Mg O O O Ca Ca N Ca Bi Ca Bi Ca Ca N Ca Ca N Ca Bi Ca Bi Ca Ca N Ca Ca N Ca Bi Ca Bi Ca Ca N Ca Ca N Ca Bi Ca Bi Ca Ca N Ca Ca N Ca Bi Ca Bi Ca Ca N", "substrate_atoms": 90, "positions_from_the_learned_potential_A": [[3.23, 0.0, 7.09], [3.11, 6.55, 7.12], [3.1, 3.22, 7.11], [2.49, 1.66, 8.17], [2.49, 8.11, 8.17], [2.48, 4.88, 8.15], [1.35, 3.26, 9.02], [1.35, 6.51, 9.02], [1.33, 9.76, 8.94], [3.82, 4.88, 9.66], [3.85, 8.18, 9.71], [3.85, 1.59, 9.71], [4.82, 6.51, 10.6], [4.82, 3.25, 10.6], [0.0, 0.0, 10.6], [0.95, 1.61, 11.49], [0.95, 8.16, 11.49], [0.96, 4.88, 11.54], [3.37, 9.76, 12.07], [3.35, 6.5, 12.08], [3.35, 3.26, 12.08], [2.41, 1.63, 13.01], [2.41, 8.14, 13.01], [2.41, 4.88, 13.01], [1.49, 3.27, 13.94], [1.49, 6.49, 13.94], [1.46, 0.0, 13.96], [3.87, 4.88, 14.47], [3.9, 8.15, 14.5], [3.9, 1.61, 14.5], [0.0, 6.51, 15.42], [0.0, 3.25, 15.42], [0.0, 0.0, 15.42], [0.93, 1.61, 16.35], [0.93, 8.15, 16.35], [0.95, 4.88, 16.38], [3.37, 0.0, 16.88], [3.34, 6.49, 16.91], [3.34, 3.27, 16.91], [2.41, 1.63, 17.84], [2.41, 8.14, 17.84], [2.41, 4.88, 17.84], [1.49, 3.27, 18.76], [1.49, 6.49, 18.76], [1.46, 0.0, 18.79], [3.87, 4.88, 19.29], [3.9, 8.15, 19.32], [3.9, 1.61, 19.32], [0.0, 6.51, 20.25], [0.0, 3.25, 20.25], [0.0, 0.0, 20.25], [0.93, 1.61, 21.18], [0.93, 8.15, 21.18], [0.95, 4.88, 21.2], [3.37, 0.0, 21.71], [3.34, 6.49, 21.74], [3.34, 3.27, 21.74], [2.41, 1.63, 22.66], [2.41, 8.14, 22.66], [2.41, 4.88, 22.66], [1.49, 3.27, 23.59], [1.49, 6.49, 23.59], [1.46, 0.0, 23.62], [3.87, 4.88, 24.12], [3.9, 8.15, 24.15], [3.9, 1.61, 24.15], [0.0, 6.51, 25.08], [0.0, 3.25, 25.08], [0.0, 0.0, 25.08], [0.94, 1.58, 26.0], [0.91, 8.18, 26.05], [0.95, 4.89, 26.06], [3.56, 0.07, 26.83], [3.39, 6.47, 26.65], [3.4, 3.31, 26.63], [2.35, 1.76, 27.5], [2.44, 8.12, 27.43], [2.37, 4.84, 27.59], [1.34, 3.22, 28.5], [1.46, 6.51, 28.44], [1.62, 9.74, 28.57], [3.73, 4.86, 29.27], [3.83, 8.07, 29.06], [3.6, 1.69, 29.24], [0.01, 6.48, 29.89], [4.6, 3.16, 30.37], [4.65, 0.06, 29.18], [0.17, 0.41, 31.1], [2.58, 8.18, 31.62], [2.98, 2.93, 31.84], [2.72, 5.74, 56.83], [0.3, 3.07, 56.91], [2.71, 3.64, 56.84], [2.71, 3.34, 54.53], [0.3, 6.12, 54.64], [2.71, 8.67, 54.38], [0.3, 1.11, 54.35], [2.72, 6.03, 52.13], [0.3, 3.62, 52.08], [2.71, 3.63, 52.02], [2.71, 1.19, 51.97], [0.3, 8.49, 52.04], [2.71, 8.48, 52.07], [2.71, 3.62, 49.61], [0.3, 6.06, 49.61], [2.71, 8.5, 49.61], [0.3, 1.17, 49.61], [2.71, 6.06, 47.17], [0.3, 3.62, 47.17], [2.71, 3.62, 47.17], [2.71, 1.17, 47.17], [0.3, 8.5, 47.17], [2.71, 8.5, 47.17], [2.71, 3.62, 44.72], [0.3, 6.06, 44.72], [2.71, 8.5, 44.72], [0.3, 1.17, 44.72], [2.71, 6.06, 42.27], [0.3, 3.62, 42.27], [2.71, 3.62, 42.27], [2.71, 1.17, 42.27], [0.3, 8.5, 42.27], [2.71, 8.5, 42.27], [2.71, 3.62, 39.82], [0.3, 6.06, 39.82], [2.71, 8.5, 39.82], [0.3, 1.17, 39.82], [2.71, 5.97, 37.28], [0.31, 3.63, 37.16], [2.72, 3.62, 37.52], [2.72, 1.26, 37.35], [0.29, 8.48, 37.42], [2.71, 8.49, 37.46], [2.79, 3.48, 33.89], [0.29, 6.05, 34.86], [2.66, 8.56, 35.08], [0.31, 1.16, 34.96], [2.45, 0.82, 31.2], [0.14, 8.53, 32.49], [2.55, 8.51, 32.88]], "relaxed_positions_A": [[3.23, 0.0, 7.09], [3.11, 6.55, 7.12], [3.1, 3.22, 7.11], [2.49, 1.66, 8.17], [2.49, 8.11, 8.17], [2.48, 4.88, 8.15], [1.35, 3.26, 9.02], [1.35, 6.51, 9.02], [1.33, 9.76, 8.94], [3.82, 4.88, 9.66], [3.85, 8.18, 9.71], [3.85, 1.59, 9.71], [4.82, 6.51, 10.6], [4.82, 3.25, 10.6], [0.0, 0.0, 10.6], [0.95, 1.61, 11.49], [0.95, 8.16, 11.49], [0.96, 4.88, 11.54], [3.37, 9.76, 12.07], [3.35, 6.5, 12.08], [3.35, 3.26, 12.08], [2.41, 1.63, 13.01], [2.41, 8.14, 13.01], [2.41, 4.88, 13.01], [1.49, 3.27, 13.94], [1.49, 6.49, 13.94], [1.46, 0.0, 13.96], [3.87, 4.88, 14.47], [3.9, 8.15, 14.5], [3.9, 1.61, 14.5], [0.0, 6.51, 15.42], [0.0, 3.25, 15.42], [0.0, 0.0, 15.42], [0.93, 1.61, 16.35], [0.93, 8.15, 16.35], [0.95, 4.88, 16.38], [3.37, 0.0, 16.88], [3.34, 6.49, 16.91], [3.34, 3.27, 16.91], [2.41, 1.63, 17.84], [2.41, 8.14, 17.84], [2.41, 4.88, 17.84], [1.49, 3.27, 18.76], [1.49, 6.49, 18.76], [1.46, 0.0, 18.79], [3.87, 4.88, 19.29], [3.9, 8.15, 19.32], [3.9, 1.61, 19.32], [0.0, 6.51, 20.25], [0.0, 3.25, 20.25], [0.0, 0.0, 20.25], [0.93, 1.61, 21.18], [0.93, 8.15, 21.18], [0.95, 4.88, 21.2], [3.37, 0.0, 21.71], [3.34, 6.49, 21.74], [3.34, 3.27, 21.74], [2.41, 1.63, 22.66], [2.41, 8.14, 22.66], [2.41, 4.88, 22.66], [1.49, 3.27, 23.59], [1.49, 6.49, 23.59], [1.46, 0.0, 23.62], [3.87, 4.88, 24.12], [3.9, 8.15, 24.15], [3.9, 1.61, 24.15], [0.0, 6.51, 25.08], [0.0, 3.25, 25.08], [0.0, 0.0, 25.08], [0.94, 1.58, 26.0], [0.91, 8.19, 26.06], [0.96, 4.88, 26.06], [3.57, 0.08, 26.83], [3.39, 6.45, 26.64], [3.39, 3.32, 26.62], [2.36, 1.76, 27.49], [2.44, 8.11, 27.44], [2.37, 4.84, 27.61], [1.36, 3.21, 28.53], [1.47, 6.5, 28.46], [1.65, 9.76, 28.61], [3.74, 4.86, 29.31], [3.85, 8.07, 29.05], [3.64, 1.72, 29.21], [0.02, 6.49, 29.93], [4.61, 3.15, 30.41], [4.66, 0.07, 29.14], [0.15, 0.46, 31.08], [2.58, 8.17, 31.57], [2.95, 2.9, 31.83], [2.7, 5.72, 56.8], [0.29, 3.05, 56.88], [2.7, 3.62, 56.81], [2.7, 3.31, 54.5], [0.29, 6.1, 54.61], [2.7, 8.64, 54.35], [0.29, 1.09, 54.32], [2.7, 6.01, 52.1], [0.29, 3.59, 52.05], [2.7, 3.6, 51.99], [2.7, 1.17, 51.94], [0.29, 8.47, 52.01], [2.7, 8.46, 52.05], [2.7, 3.59, 49.58], [0.29, 6.03, 49.58], [2.7, 8.47, 49.58], [0.29, 1.15, 49.58], [2.7, 6.03, 47.14], [0.29, 3.59, 47.14], [2.7, 3.59, 47.14], [2.7, 1.15, 47.14], [0.29, 8.47, 47.14], [2.7, 8.47, 47.14], [2.7, 3.59, 44.69], [0.29, 6.03, 44.69], [2.7, 8.47, 44.69], [0.29, 1.15, 44.69], [2.7, 6.03, 42.24], [0.29, 3.59, 42.24], [2.7, 3.59, 42.24], [2.7, 1.15, 42.24], [0.29, 8.47, 42.24], [2.7, 8.47, 42.24], [2.7, 3.59, 39.79], [0.29, 6.03, 39.79], [2.7, 8.47, 39.79], [0.29, 1.15, 39.79], [2.7, 5.97, 37.28], [0.3, 3.59, 37.14], [2.71, 3.59, 37.45], [2.7, 1.22, 37.33], [0.28, 8.47, 37.37], [2.7, 8.46, 37.41], [2.76, 3.43, 33.9], [0.29, 6.04, 34.83], [2.65, 8.52, 35.05], [0.29, 1.12, 34.95], [2.43, 0.83, 31.07], [0.13, 8.58, 32.5], [2.54, 8.44, 32.85]], "largest_force_eV_per_A": 0.035}, "notes_on_the_results": {"warnings": ["The slab of Bi₂MgO₆ carries a field. The values are less sure for that.", "Ca₃BiN's bare levels, and so the dipole, are those of its partly filled plane, and may be far from a real surface's. So may the line-up, where the crystals hardly bond.", "The joined cell has rearranged, moving an atom of O in Bi₂MgO₆ by 3.6 Å and an atom of Ca in Ca₃BiN by 1.4 Å, and another search could end elsewhere.", "The crystals have begun to react or mix, and the values include that. These atoms have lost at least half of their shortest bonds to their own crystal, and are bonded to the other: 2 O of Bi₂MgO₆ (from Bi to Ca), 1 O of Bi₂MgO₆ (from Bi to N) and 1 Ca of Ca₃BiN (from N to O).", "The comparison with measurements had no search of the whole zone, and took every spin–orbit shift from r²SCAN, so it doesn't test how the edges of Bi₂MgO₆ and Ca₃BiN are found here."], "why_null": "Values of valence_offset_eV, conduction_offset_eV, interface_dipole_eV, alignment, other_endings, work_of_separation_J_per_m2, shortest_distance_across_A and bonding that aren't known to be sound are left out."}, "run_times": ["structure search with the learned potential PET-MAD and D3 (140 atoms): 662 s on 16 vCPUs (AMD EPYC).", "r²SCAN+rVV10 potentials and edges of a bulk crystal in our DFT code, 2 runs (5 to 18 atoms): 5 to 6 s each on 16 vCPUs (AMD EPYC).", "HSE06 band edges of a bulk crystal in our DFT code, 2 runs (5 to 18 atoms): 7 to 12 s each on 16 vCPUs (AMD EPYC).", "r²SCAN+rVV10 relaxation of a slab in our DFT code, 5 runs (50 to 140 atoms): 59 to 405 s each on 16 vCPUs (AMD EPYC, Intel Xeon).", "r²SCAN+rVV10 single point of a slab in our DFT code, 5 runs (50 to 140 atoms): 95 to 370 s each on 16 vCPUs (AMD EPYC, Intel Xeon).", "HSE06 band edges of Bi₂MgO₆, at listed points and over the zone, in our DFT code (18 atoms): 12 s on 16 vCPUs (AMD EPYC).", "HSE06 band edges of Bi₂MgO₆ over the zone, without and with spin–orbit coupling, each started from r²SCAN, in our DFT code (18 atoms): 126 s on 16 vCPUs (Intel Xeon).", "HSE06 band edges of Ca₃BiN, at listed points and over the zone, in our DFT code (5 atoms): 8 s on 16 vCPUs (AMD EPYC).", "HSE06 band edges of Ca₃BiN over the zone, without and with spin–orbit coupling, each started from r²SCAN, in our DFT code (5 atoms): 58 s on 16 vCPUs (Intel Xeon)."]}